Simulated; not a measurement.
{"property": "nucleation of a metal on a surface: a small cluster, flat against heaped", "metal": "Au", "atoms": 2, "substrate": "bare GaAs(110)", "series": ["Au clusters on bare GaAs(110), by the number of atoms", "Clusters of 2 atoms on bare GaAs(110), by the metal", "Clusters of 2 Au atoms, by the substrate"], "slab": "The slab was cut from the bulk crystal, with 5 atomic layers and a bare, relaxed back. The lowest 2 are held. Its cell has 60 atoms.", "method": "Plane-wave PAW DFT, with a dipole correction, a 2×2 k-mesh shifted off Γ and 0.03 eV of Gaussian smearing, from which the energies are extrapolated to none. r²SCAN+rVV10 (cutoff 450 eV) chose the structures. PBEsol (420 eV) and rev-vdW-DF2 (420 eV) relaxed those again wherever they give a value, with no wider search. All are on r²SCAN+rVV10's lattice. HSE06+D3(BJ) (420 eV) gives single points on r²SCAN+rVV10's structures. In the DFT code each final energy had a search for lower electronic states with collinear spins, which doesn't try every magnetic order. There is no spin–orbit, zero-point or thermal term, and no vibrations were calculated. The free atom is in each method's lowest state, which needn't be the real atom's.", "search": "The learned potentials PET-MAD-S v1.6.0 and PET-OMat-S v1.0.0 (with D3) and a third one relaxed 350 random, grown and altered starts, and any that split or came within 4.3 Å of its periodic image was dropped. r²SCAN+rVV10 at 450 eV on a 1×1 k-mesh shifted off Γ began to relax 8 of their low structures, and went on with 3, of which 2 had the full settings. A potential also chose some of the relaxations' steps, but every structure here ends on DFT's own forces (at most 0.06 eV/Å, or 0.08 in the other relaxed methods).", "definitions": "A cluster is heaped if an atom sits on top of others, or stands over 1.2 Å above one and clearly further from the slab, so an upright one counts. Any other is called flat, and can be tilted, puckered or even three-dimensional. Either may be a saddle. One under which a bond of the slab has parted counts apart, as reacted. Reactions, alloying and defects weren't searched for. But for their difference, the energies are of the lower of flat and heaped, and a positive binding is a gain.", "known_errors": "This method missed our own marks against measurements. In r²SCAN+rVV10, dimers' binding on metals had a median error of 47% (0.09 eV; always guessing the measured median gives 34%), too strong in 6 of 14, with the right sign in 10 of 11 changes over 0.1 eV. Lone atoms' binding, nearly all on metals, had a median error of 26% (0.53 eV; always guessing the measured median gives 15%), too strong in 21 of 26, with the right sign in 48 of 62 changes over 0.1 eV. Whether the flat cluster of six is the lower gave the observed wetting in 50 of 59 pairs, and wrongly said 'wets' in 9 and 'does not wet' in 0, while guessing that metals alone are wetted gets 50. No nitride, silica or passivated face was among these. A search of twice the effort from another seed, on 25 random pairs of this sort, ended over 0.1 eV lower for 8 of 129 structures and as much higher for 1 (by at most 1.2 eV, or 11% of that one's binding against free atoms). It found 6 forms that the first hadn't, and missed 3. With a denser mesh (and a metal one layer thicker) or a wider sheet, the binding per atom of 12 clusters of four against free atoms moved by at most 0.09 eV (2%). Heaped less flat moved by at most 0.11 eV (10% of its mean size), but for one case whose new search missed the lowest heap, by 2.0 eV.", "energies_eV": {"binding per atom, against lone adatoms": {"r²SCAN+rVV10": 0.48, "PBEsol": 0.55, "rev-vdW-DF2": 0.45, "HSE06+D3(BJ)": 0.5}, "binding of the last atom, against a lone adatom": {"r²SCAN+rVV10": 0.96, "PBEsol": 1.09, "rev-vdW-DF2": 0.9, "HSE06+D3(BJ)": 1.0}, "energy per atom over the bulk metal": {"r²SCAN+rVV10": 0.87, "PBEsol": 0.68, "rev-vdW-DF2": 0.68}, "binding per atom, against free atoms": {"r²SCAN+rVV10": 2.95, "PBEsol": 3.05, "rev-vdW-DF2": 2.69, "HSE06+D3(BJ)": 2.76}}, "agreement_on_the_sign": {"binding per atom, against lone adatoms": "all 4 methods agree"}, "forms_not_found": {"heaped": "The potentials' search gave no heaped structure, so DFT tried none."}, "structures_in_r²SCAN+rVV10": {"surface_cell_ang": [[11.98, 0.0], [0.0, 11.3]], "flat": {"shape": "a line", "raised_atoms": 0, "distances_between_neighbours_ang": [2.75], "each_atom's_nearest_in_the_slab_ang": ["Ga 2.48, As 2.57", "Ga 2.62, As 2.66, Ga 2.70, As 2.72"], "heights_over_the_clean_slab's_highest_atom_but_H_ang": [0.94, 0.49], "largest_move_of_a_slab_atom_but_H_ang": 0.56, "bader_charge_e": -0.52, "atoms'_Hirshfeld_moments_muB": [0.0, 0.0], "moment_of_the_cell_muB": 0.0, "highest_filled_and_lowest_empty_level_on_the_mesh_from_the_vacuum_eV": [-5.15, -4.13], "binding_within_the_cluster_lifted_off_and_frozen_eV": 2.13, "binding_of_that_frozen_cluster_to_the_slab_eV": 3.76, "distance_to_its_periodic_image_ang": 9.4, "atoms_from_its_middle_ang": ["Au -1.31 -0.37 0.22", "Au 1.31 0.37 -0.22"], "nearest_slab_atoms_ang": ["Ga -0.79 1.73 -0.99", "As -2.55 -2.40 -0.75", "As 1.51 -2.23 -0.80", "Ga 3.37 1.81 -1.21", "As 1.34 3.07 -0.54", "Ga 1.40 -1.10 -3.04", "As -0.60 0.32 -3.04"]}}, "states_in_HSE06+D3(BJ)": {"flat": {"moment_of_the_cell_muB": 0.0, "highest_filled_and_lowest_empty_level_on_the_mesh_from_the_vacuum_eV": [-5.22, -3.85]}, "clean slab": {"band_edges_from_the_vacuum_on_a_2x2_mesh_through_Gamma_eV": [-5.33, -4.0]}}, "lone_adatom": {"binding_against_the_free_atom_eV": {"r²SCAN+rVV10": 2.47, "PBEsol": 2.51, "rev-vdW-DF2": 2.25, "HSE06+D3(BJ)": 2.26}, "in_r²SCAN+rVV10": {"each_atom's_nearest_in_the_slab_ang": ["As 2.51, Ga 2.53"], "heights_over_the_clean_slab's_highest_atom_but_H_ang": [0.71], "largest_move_of_a_slab_atom_but_H_ang": 0.42, "bader_charge_e": -0.29, "atoms'_Hirshfeld_moments_muB": [0.3], "moment_of_the_cell_muB": 1.0, "highest_filled_and_lowest_empty_level_on_the_mesh_from_the_vacuum_eV": [-5.21, -4.7]}}, "free_atom's_unpaired_electrons": {"r²SCAN+rVV10": 1.0, "PBEsol": 1.0, "rev-vdW-DF2": 1.0, "HSE06+D3(BJ)": 1.0}, "bulk_metal_cohesive_energy_eV": {"r²SCAN+rVV10": 3.82, "PBEsol": 3.73, "rev-vdW-DF2": 3.37}, "clean_slab_in_r²SCAN+rVV10": {"band_edges_from_the_vacuum_on_a_2x2_mesh_through_Gamma_eV": [-5.17, -4.16]}, "run_times": ["relaxations with a learned potential, and not DFT, 4 runs (61 to 62 atoms): 1 to 5 s each on one shared H100.", "search for a cluster's structures on the learned potential PET-MAD-S v1.6.0, 2 runs (61 to 62 atoms): 132 to 321 s each on 8 vCPUs (AMD EPYC, Intel Xeon).", "search for a cluster's structures on the learned potential PET-OMat-S v1.0.0, 2 runs (61 to 62 atoms): 137 to 373 s each on 8 vCPUs (AMD EPYC).", "r²SCAN+rVV10 points of a first look at a cluster, in the DFT code, 3 runs (61 to 62 atoms): 66 to 93 s each on 8 vCPUs (AMD EPYC, Intel Xeon).", "r²SCAN+rVV10 points of a first look at a cluster (first steps chosen on PET-MAD-S v1.6.0, corrected to them), in the DFT code, 4 runs (61 to 62 atoms): 240 to 528 s each on 8 vCPUs (Intel Xeon).", "r²SCAN+rVV10 points of a first look at a cluster (first steps chosen on PET-OMat-S v1.0.0, corrected to them), in the DFT code, 7 runs (61 to 62 atoms): 104 to 298 s each on 8 vCPUs (AMD EPYC, AMD EPYC 9755, Intel Xeon).", "r²SCAN+rVV10 points that relax a cluster, in the DFT code (62 atoms): 62 s on 8 vCPUs (Intel Xeon).", "r²SCAN+rVV10 points that relax a cluster, with the search for lower states, in the DFT code, 2 runs (61 to 62 atoms): 402 to 816 s each on 16 vCPUs (AMD EPYC 9755).", "r²SCAN+rVV10 points that relax a cluster, with the search for lower states (first steps chosen on PET-OMat-S v1.0.0, corrected to them), in the DFT code, 2 runs (61 to 62 atoms): 203 to 840 s each on 16 vCPUs (AMD EPYC, AMD EPYC 9755).", "PBEsol points that relax a cluster, with the search for lower states, in the DFT code (62 atoms): 198 s on 16 vCPUs (Intel Xeon 6975P-C).", "rev-vdW-DF2 points that relax a cluster, with the search for lower states, in the DFT code (62 atoms): 278 s on 16 vCPUs (AMD EPYC 9755).", "HSE06+D3(BJ) single point of a cluster on its slab, with the search for lower states, in the DFT code, 2 runs (61 to 62 atoms): 977 to 1,540 s each on 32 vCPUs (AMD EPYC).", "r²SCAN+rVV10 single points of a cluster lifted off its slab, with the search for lower states, in the DFT code (2 atoms): 52 s on 8 vCPUs (AMD EPYC 9755).", "r²SCAN+rVV10 relaxation of a clean slab (60 atoms): 111 s on 16 vCPUs (AMD EPYC).", "test of whether clusters break a slab's bonds, on the learned potential PET-MAD-S v1.6.0 (64 atoms): 81 s on 4 vCPUs (Intel Xeon).", "test of whether clusters break a slab's bonds, on the learned potential PET-OMat-S v1.0.0 (64 atoms): 70 s on 4 vCPUs (Intel Xeon).", "drawing of a cluster's random starts, 14 runs (61 to 66 atoms): 3 to 5 s each on 4 vCPUs (AMD EPYC, Intel Xeon).", "r²SCAN+rVV10 points that relax a cluster (first steps chosen on PET-OMat-S v1.0.0, corrected to them), in the DFT code, 3 runs (61 atoms): 57 to 260 s each on 8 vCPUs (AMD EPYC).", "PBEsol relaxation of a clean slab, 2 runs (60 atoms): 14 to 120 s each on 16 vCPUs (AMD EPYC).", "PBEsol points that relax a cluster, with the search for lower states (first steps chosen on PET-OMat-S v1.0.0, corrected to them), in the DFT code (61 atoms): 376 s on 16 vCPUs (Intel Xeon 6975P-C).", "rev-vdW-DF2 relaxation of a clean slab, 2 runs (60 atoms): 21 to 249 s each on 16 vCPUs (AMD EPYC, Intel Xeon).", "rev-vdW-DF2 points that relax a cluster, with the search for lower states (first steps chosen on PET-OMat-S v1.0.0, corrected to them), in the DFT code (61 atoms): 312 s on 16 vCPUs (AMD EPYC).", "r²SCAN+rVV10 single point of a clean slab, with the search for lower states, in the DFT code (60 atoms): 86 s on 16 vCPUs (AMD EPYC).", "r²SCAN+rVV10 states of a free atom in the DFT code (1 atoms): 21 s on 8 vCPUs (AMD EPYC).", "r²SCAN+rVV10 relaxation of a bulk metal in the DFT code (1 atoms): 8 s on 8 vCPUs (AMD EPYC).", "r²SCAN+rVV10 single point of a clean slab, for its band edges, in the DFT code (60 atoms): 9 s on one H200.", "PBEsol single point of a clean slab, with the search for lower states, in the DFT code (60 atoms): 54 s on 16 vCPUs (AMD EPYC).", "PBEsol states of a free atom in the DFT code (1 atoms): 10 s on 8 vCPUs (AMD EPYC).", "PBEsol relaxation of a bulk metal in the DFT code (1 atoms): 7 s on 8 vCPUs (AMD EPYC).", "rev-vdW-DF2 single point of a clean slab, with the search for lower states, in the DFT code (60 atoms): 70 s on 16 vCPUs (AMD EPYC).", "rev-vdW-DF2 states of a free atom in the DFT code (1 atoms): 17 s on 8 vCPUs (AMD EPYC).", "rev-vdW-DF2 relaxation of a bulk metal in the DFT code (1 atoms): 7 s on 8 vCPUs (AMD EPYC).", "HSE06+D3(BJ) single point of a clean slab, with the search for lower states, in the DFT code (60 atoms): 43 s on one H200.", "HSE06+D3(BJ) states of a free atom in the DFT code (1 atoms): 19 s on 8 vCPUs (AMD EPYC).", "HSE06+D3(BJ) single point of a clean slab, for its band edges, in the DFT code (60 atoms): 15 s on one H200."]}